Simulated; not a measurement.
{"property": "migration barrier, by several methods", "host": "GaAs", "host_structure": "zinc-blende", "defect": "interstitial Br", "charge": -1, "unpaired_electrons": 0, "definition": "The highest point of the lowest path that was found on which the guest can travel without end in at least one direction, counted from the defect's lowest form (a form is a relaxed local minimum), at a fixed charge and spin. As for diffusion in equilibrium, the path needn't pass through that form, though a guest that starts there has to get out of it first. The guest may take a host atom's site while that atom stays beside it (within 3.3 Å for the lowest form, unless the path has a lower one, and about 4.7 Å on the way, or 0.3 Å more in the larger cell). It leaves out the energy to form the defect, and any trapping at others. That path is r²SCAN's, for travel in all three dimensions. A rough first look in r²SCAN tried the charges +1 and −1. This one was taken as the usual ion. It needn't be the stable one at a given Fermi level.", "in_every_method": "The structures are r²SCAN's, in fixed supercells on the host's r²SCAN lattice, and the other methods' values are at those. A method shares the doubts of those that it builds on. There is no zero-point, thermal or spin–orbit term, and the two functionals have no added dispersion term. The values are for supercells with no spin polarisation, and a state with opposite moments on two parts of the defect can be lower. A charged cell has a uniform background, and no correction, which would nearly cancel in a barrier.", "check_against_measurements": "The measured barriers were of guests and vacancies, mostly in silicon, all under 2.1 eV, and none of a halogen. RPA+ and CCSD(T) came no nearer than r²SCAN. The search can miss a lower form or path, which no later method would mend, and a measured barrier can include trapping or be along a harder direction.", "methods": [{"method": "r²SCAN", "program": "dft", "how": "Plane-wave PAW DFT, on the host's r²SCAN lattice, with the supercell fixed and all atoms free. Forms were relaxed from many starts and joined by climbing-image elastic bands, in r²SCAN at 420 eV, in 64 sites with 2×2×2 k-points. The search then went on from its low forms and hops in 216 sites with one mean-value k-point. In all it took 100 relaxations and 70 bands in r²SCAN. r²SCAN's barrier is from single points on the deciding structures, at 520 eV with 2×2×2 k-points. Those runs were made earlier, and aren't among the times below.", "known_error": "It missed 20 measured barriers in covalent semiconductors by 0.11 eV on average (at worst 0.75 too low).", "barrier_eV": 0.82}, {"method": "HSE06", "program": "dft", "how": "r²SCAN's value, plus the change from r²SCAN to HSE06 in self-consistent single points, in 64 sites at 520 eV with 2×2×2 k-points.", "known_error": "It missed 20 measured barriers in covalent semiconductors by 0.14 eV on average (at worst 0.76 too low).", "barrier_eV": 0.84}, {"method": "RPA+ on r²SCAN's orbitals", "program": "dft", "how": "r²SCAN's value, plus the change from r²SCAN to exact exchange with random-phase correlation and a local short-range correction, evaluated once on r²SCAN's orbitals. That is for the whole cell of 64 sites at 500 eV, without the cores' correlation, at the one k-point (½, ½, 0).", "known_error": "It missed 19 measured barriers in covalent semiconductors by 0.11 eV on average (at worst 0.78 too low). Another k-point moved its change by up to 0.24 eV in a test with a small gap, and by 0.03 or less in four others.", "barrier_eV": 0.84, "each_run_with_its_scf": ["32.7 minutes on 32 vCPUs, with 25 GiB", "32.7 minutes on 32 vCPUs, with 25 GiB"]}, {"method": "RPA+ on HSE06's orbitals", "program": "dft", "how": "HSE06's value, plus the change from HSE06 to exact exchange with random-phase correlation and a local short-range correction, evaluated once on HSE06's orbitals. That is for the whole cell of 64 sites at 500 eV, without the cores' correlation, at the one k-point (½, ½, 0).", "known_error": "It missed 20 measured barriers in covalent semiconductors by 0.11 eV on average (at worst 0.77 too low). Other k-points moved its change by up to 0.05 eV in five hops in Si and Ge.", "barrier_eV": 0.85, "each_run_with_its_scf": ["41.2 minutes on 32 vCPUs, with 32 GiB", "44.8 minutes on 32 vCPUs, with 32 GiB"]}, {"method": "CCSD(T) embedded in RPA+", "program": "dft", "how": "The value in RPA+ on HSE06's orbitals, plus the change when coupled cluster with singles, doubles and perturbative triples replaces it for 66 electrons on and around 1 Br, 1 As and 4 Ga, in the same cell and at the same k-point. It keeps about 8 to 11 virtual natural orbitals for each occupied one, with an MP2 correction for more. The rest of the crystal stays in RPA+.", "known_error": "It missed 20 measured barriers in covalent semiconductors by 0.11 eV on average (at worst 0.73 too low). A larger region or more virtual orbitals moved it by up to 0.03 eV in five simple closed-shell hops.", "barrier_eV": 0.81, "each_run_with_its_scf_and_rpa": ["108.1 minutes on 32 vCPUs, with 42 GiB", "106.6 minutes on 32 vCPUs, with 43 GiB"]}], "warnings_in_those_runs": {"correlation_precision": "With these settings, the correlated method runs partly below double precision."}, "structures": {"about": "r²SCAN's places in the smaller cell, in Å, of the atoms near the change, at the minimum and then at the saddle, where like atoms are paired by nearness. The saddle needn't lie beside the minimum, so the arrows needn't show a single hop, and an atom's periodic image may be nearer to the guest than the place that is shown. A star marks CCSD(T)'s region.", "unit_cell_ang": [[5.667, 0.0, 0.0], [0.0, 5.667, 0.0], [0.0, 0.0, 5.667]], "supercell_ang": [[0.0, -11.334, 0.0], [-11.334, 0.0, 0.0], [0.0, 0.0, -11.334]], "atoms": ["Br* 0.00 0.00 0.00 → 0.69 0.01 1.42", "As* 1.82 1.08 -1.83 → 1.15 0.45 -1.37", "Ga* -1.08 -1.72 1.06 → -0.96 -1.64 1.01", "Ga* 2.34 -1.19 -2.36 → 2.33 -1.25 -2.41", "Ga* -0.45 1.72 -2.42 → -0.56 1.64 -2.41", "Ga* 2.41 1.72 0.43 → 2.40 1.71 0.36", "Ga -0.57 1.53 3.36 → -0.57 1.56 3.35", "Ga 2.24 -1.23 3.36 → 2.25 -1.26 3.35", "As 3.81 0.15 -3.82 → 3.76 0.16 -3.76", "As -2.22 0.09 2.20 → -2.27 0.13 2.13", "As 0.84 -2.78 2.06 → 0.82 -2.95 2.13", "As 0.89 3.17 -3.88 → 0.85 3.07 -3.76", "As 3.87 3.17 -0.90 → 3.83 3.14 -0.95", "As 0.87 2.96 1.94 → 0.91 3.07 1.94", "As 3.66 0.19 1.92 → 3.75 0.22 1.94"]}, "run_times": ["r²SCAN single point, in the DFT code, 2 runs (65 atoms): 25 to 35 s each on 16 vCPUs (AMD EPYC).", "HSE06 single point, in the DFT code, 2 runs (65 atoms): 168 to 184 s each on 16 vCPUs (AMD EPYC).", "RPA+ single point on r²SCAN's orbitals, in the DFT code, 2 runs (65 atoms): 1,964 s each on 32 vCPUs (AMD EPYC).", "RPA+ single point on HSE06's orbitals, in the DFT code, 2 runs (65 atoms): 2,472 to 2,691 s each on 32 vCPUs (AMD EPYC).", "CCSD(T) within RPA+ single point on HSE06's orbitals, in the DFT code, 2 runs (65 atoms): 6,400 to 6,486 s each on 32 vCPUs (AMD EPYC)."]}